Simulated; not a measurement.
{"material": "amorphous Si₄₅Y₂₆Mg₂₀Ti₉ oxide", "family": "silicate, aluminate and oxynitride glasses", "design": {"Al": 0, "Mg": 20, "Sr": 0, "La": 0, "Y": 26, "Sc": 0, "Ta": 0, "Ti": 9, "nitrogen": 0}, "nominal_atomic_percent": {"Si": 16.85, "Y": 9.74, "Mg": 7.49, "Ti": 3.37, "O": 62.55}, "method": "One small cell of this glass, which a learned potential quenched from the melt. r²SCAN in the DFT code relaxed the atoms without spin, in a cell whose volume the potential had set, and HSE06 was run on the result. A gap lies between a cell's highest filled and lowest empty levels at Γ, so tail and defect states count. The formation energy is from the elements' crystals and O₂ and N₂ molecules, with no correction. The quench is many orders of magnitude faster than any real melt's, and the glass has no hydrogen or pores, so a deposited film may be denser or lighter. This composition may crystallise or unmix when it is really melted.", "check_against_measurements": "None of these values has been checked against measurements.", "atoms_in_the_cell": {"Mg": 6, "O": 50, "Si": 13, "Ti": 3, "Y": 8}, "shows_crystalline_order": false, "formation_energy_ev_per_atom": -3.186, "r2scan_gap_ev": 3.471, "hse06_gap_ev": 4.764, "relaxation": {"converged": true, "steps": 8, "energy_change_ev": -0.14, "largest_force_left_ev_per_angstrom": 0.041}, "structure_from_the_learned_potential": {"cubic_cell_side_angstrom": 10.155, "positions_angstrom": {"Mg": [[1.942, 7.912, 6.496], [0.408, 1.922, 0.407], [4.056, 1.629, 5.266], [3.352, 5.103, 6.12], [3.256, 0.255, 1.342], [1.743, 0.839, 6.77]], "O": [[6.681, 4.15, 6.678], [4.144, 3.563, 5.002], [5.379, 5.607, 5.19], [4.518, 4.393, 8.03], [4.901, 1.044, 0.342], [5.067, 8.638, 6.519], [7.445, 1.105, 7.833], [9.373, 4.393, 5.54], [7.65, 8.819, 2.286], [4.569, 6.126, 0.17], [8.446, 6.698, 3.869], [3.343, 6.805, 7.447], [0.039, 9.423, 3.151], [1.633, 6.187, 0.698], [1.557, 9.285, 7.948], [5.74, 7.935, 4.067], [3.667, 1.066, 7.082], [1.738, 4.659, 7.34], [0.123, 7.389, 5.813], [3.809, 8.584, 1.84], [10.079, 7.279, 2.214], [8.678, 8.943, 7.375], [0.38, 9.982, 5.722], [7.042, 4.567, 9.222], [6.891, 4.272, 3.906], [4.648, 8.58, 9.022], [1.926, 5.574, 4.609], [6.015, 6.553, 7.866], [6.574, 1.802, 2.301], [7.088, 9.352, 9.501], [1.65, 0.251, 0.263], [8.361, 8.942, 4.748], [0.15, 4.566, 3.07], [9.36, 4.099, 8.26], [1.432, 3.311, 9.488], [4.776, 0.047, 4.422], [8.872, 3.208, 0.564], [9.602, 0.339, 9.279], [3.076, 8.121, 4.82], [6.138, 6.119, 2.101], [0.435, 2.228, 7.169], [3.751, 2.01, 2.361], [1.983, 1.635, 4.674], [6.265, 2.206, 5.261], [9.108, 5.829, 0.138], [8.852, 1.643, 4.349], [0.553, 2.001, 2.428], [5.304, 3.7, 1.034], [0.183, 8.104, 9.857], [3.618, 5.179, 2.445]], "Si": [[0.767, 3.553, 8.002], [9.45, 8.796, 5.962], [0.14, 6.807, 0.662], [4.584, 8.687, 4.928], [8.587, 4.407, 9.677], [4.759, 7.586, 7.756], [8.199, 9.99, 8.547], [0.823, 9.508, 9.358], [4.917, 5.215, 1.46], [5.821, 3.857, 5.163], [5.172, 2.151, 1.541], [8.935, 8.26, 3.127], [6.031, 4.913, 7.992]], "Ti": [[6.591, 6.245, 3.933], [10.152, 5.627, 4.603], [0.409, 0.887, 3.947]], "Y": [[5.231, 0.487, 8.362], [2.506, 7.125, 2.762], [2.269, 3.515, 3.358], [2.85, 5.197, 9.231], [6.899, 0.337, 3.888], [8.39, 2.642, 6.431], [8.581, 3.241, 2.765], [5.775, 8.188, 0.822]]}}, "structure_relaxed_by_dft": {"cubic_cell_side_angstrom": 10.155, "positions_angstrom": {"Mg": [[1.943, 7.886, 6.52], [0.387, 1.916, 0.421], [4.055, 1.616, 5.272], [3.337, 5.085, 6.118], [3.278, 0.231, 1.288], [1.725, 0.847, 6.764]], "O": [[6.686, 4.142, 6.697], [4.143, 3.545, 5.019], [5.374, 5.58, 5.211], [4.537, 4.356, 8.07], [4.887, 1.069, 0.293], [5.02, 8.655, 6.552], [7.448, 1.048, 7.762], [9.404, 4.377, 5.461], [7.622, 8.76, 2.274], [4.608, 6.12, 0.179], [8.451, 6.672, 3.867], [3.34, 6.782, 7.461], [10.117, 9.5, 3.118], [1.661, 6.229, 0.706], [1.537, 9.283, 7.936], [5.71, 7.874, 4.129], [3.641, 1.085, 7.079], [1.748, 4.659, 7.376], [0.163, 7.422, 5.749], [3.872, 8.582, 1.84], [10.118, 7.324, 2.247], [8.703, 8.895, 7.363], [0.328, 10.042, 5.704], [7.053, 4.621, 9.237], [6.887, 4.269, 3.927], [4.607, 8.579, 9.041], [1.946, 5.534, 4.627], [5.989, 6.558, 7.868], [6.556, 1.766, 2.289], [7.095, 9.308, 9.47], [1.634, 0.254, 0.257], [8.358, 8.928, 4.732], [0.183, 4.647, 3.012], [9.37, 4.141, 8.27], [1.414, 3.313, 9.516], [4.797, 0.034, 4.445], [8.846, 3.22, 0.552], [9.589, 0.341, 9.247], [3.058, 8.136, 4.821], [6.154, 6.098, 2.112], [0.423, 2.246, 7.186], [3.753, 1.99, 2.339], [1.967, 1.649, 4.67], [6.266, 2.198, 5.273], [9.135, 5.833, 0.2], [8.832, 1.686, 4.352], [0.525, 2.056, 2.435], [5.317, 3.69, 1.03], [0.174, 8.112, 9.878], [3.636, 5.155, 2.425]], "Si": [[0.767, 3.561, 8.031], [9.46, 8.802, 5.937], [0.165, 6.828, 0.7], [4.569, 8.684, 4.954], [8.6, 4.443, 9.683], [4.733, 7.588, 7.778], [8.195, 9.95, 8.514], [0.805, 9.51, 9.349], [4.943, 5.201, 1.46], [5.815, 3.854, 5.173], [5.171, 2.133, 1.518], [8.916, 8.263, 3.131], [6.033, 4.925, 8.0]], "Ti": [[6.587, 6.249, 3.949], [0.025, 5.626, 4.578], [0.375, 0.914, 3.942]], "Y": [[5.213, 0.483, 8.324], [2.557, 7.106, 2.748], [2.27, 3.503, 3.369], [2.863, 5.163, 9.257], [6.903, 0.378, 3.912], [8.388, 2.642, 6.435], [8.63, 3.307, 2.771], [5.815, 8.136, 0.795]]}}, "run_times": ["a learned potential's quench at 7 K/ps in LAMMPS, 4 melts to a run, 4 runs (398 to 403 atoms): 3,920 to 4,478 s each on 4 vCPUs (AMD EPYC).", "a learned potential's quench of 6 small cells in LAMMPS (80 atoms): 271 s on 4 vCPUs (AMD EPYC).", "r²SCAN relaxation, 6 runs (80 to 83 atoms): 29 to 85 s each on 16 vCPUs (AMD EPYC, Intel Xeon).", "r²SCAN single point, 6 runs (80 to 83 atoms): 6 to 9 s each on 16 vCPUs (AMD EPYC, Intel Xeon).", "HSE06 single point, 6 runs (80 to 83 atoms): 14 to 29 s each on 16 vCPUs (AMD EPYC, Intel Xeon)."]}